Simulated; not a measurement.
{"formula": "CaAuGa", "space_group": "Imm2", "property": "Bader charges", "method": {"name": "r²SCAN, with Bader's analysis of the density", "program": "our DFT code", "known_error": "In our tests on over 100 crystals, our DFT code's and VASP's mean charges of an element differed by 0.01 e in the median, and by about 0.3 e at most, in perchlorates, where our DFT code's match a calculation with all the electrons."}, "notes": ["A Bader charge is not an oxidation state: in a salt it's usually smaller, and in an alloy it also counts how the atoms share the space.", "Our own script averages the atoms' charges, and gives any maximum of the density on a bond between two like atoms of a non-metal or metalloid to those atoms.", "Electrons between the atoms, as in an electride, count as an atom's unless the density has a maximum there.", "The values leave out spin–orbit coupling."], "structure": {"cell": {"a": 4.523, "b": 7.376, "c": 7.679}, "sites": [["Ca", "2a", 0, 0, 0], ["Ca", "2b", 0, 0.5, 0.0925], ["Au", "4d", 0, 0.2123, 0.3841], ["Ga", "4d", 0, 0.3162, 0.7132]], "relaxed_in": "r²SCAN", "starting_structure": "a guess, made by putting other elements into another crystal's structure, and relaxing or resizing it with learned potentials"}, "values": {"mean_charges_e": {"Ca": 1.42, "Au": -1.25, "Ga": -0.17}, "mean_basin_volumes_Å3": {"Ca": 13.8, "Au": 29.5, "Ga": 20.7}}, "ground_state": {"method": "r²SCAN", "program": "our DFT code", "energy_above_hull_meV_per_atom": 0, "magnetic_order": "none"}, "run_times": {"this_property": ["Our DFT code, r²SCAN single point with Bader charges (6 atoms, 768 k-points): 29 s on 4 vCPUs (AMD EPYC)."]}}